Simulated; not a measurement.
{"formula": "La6CoCl10", "space_group": "P-1", "property": "magnetic ground state among collinear orders", "method": {"name": "r²SCAN+rVV10", "program": "dft", "known_error": "On insulators without a U in our tests, it told rightly whether a magnet has a net moment or is an antiferromagnet in 124 of 135, missed measured ordered moments by 0.4 μB on average, and gave an order to 9 of 22 that really have none. Its competing phases and elements may have used any of our builds. Put on one zero, their energies agreed within 0.13 meV per atom in nine of ten, but about one magnetic run in fifty ended in another state."}, "notes": ["The moments are spins alone, and a site's is that within a sphere whose radius is about 0.4 of its atom's shortest bond.", "A label such as La1 counts that element's sites, in the structure's order.", "Without a U, the gap in r²SCAN+rVV10 of a compound with moments on an open d shell can be several times too narrow."], "caution": "Some of these results are doubtful; see the notes after them.", "structure": {"cell": {"a": 7.57, "b": 8.762, "c": 9.447, "alpha": 119.22, "beta": 107.31, "gamma": 98.57}, "sites": [["La", "2i", -0.0042, 0.8358, 0.6423], ["La", "2i", 0.1248, 0.7655, 0.0417], ["La", "2i", 0.4013, 0.2588, 0.181], ["Co", "1a", 0, 0, 0], ["Cl", "2i", 0.1312, 0.8822, 0.3884], ["Cl", "2i", 0.1589, 0.5758, 0.7021], ["Cl", "2i", 0.2599, 0.4572, 0.0347], ["Cl", "2i", 0.4341, 0.3197, 0.5176], ["Cl", "2i", 0.4429, 0.0441, 0.8328]], "relaxed_in": "r²SCAN+rVV10", "starting_structure": "a guess, made by putting other elements into another crystal's structure, and relaxing or resizing it with learned potentials"}, "values": {"magnetic_order": "antiferromagnetic", "kind_of_order_is_decided_in_this_method": false, "net_moment_μB_per_formula_unit": 0.0, "site_moments_μB": {"La1": [0.07, -0.07], "La2": [0.06, -0.06], "La3": [0.08, -0.08], "Co": [0.49, -0.49]}, "list_of_orders": [{"order": "the ground state's order (spins opposed in none of the Co–Co pairs at 7.57 Å, all at 8.76 Å and all at 8.95 Å)", "energy_meV_per_magnetic_atom": -0.4}, {"order": "spins opposed in all of the Co–Co pairs at 7.57 Å, none at 8.76 Å and all at 8.95 Å", "energy_meV_per_magnetic_atom": -0.3}, {"order": "parallel spins on Co", "energy_meV_per_magnetic_atom": 0}, {"order": "spins opposed in none of the Co–Co pairs at 7.57 Å, all at 8.76 Å and none at 8.95 Å", "energy_meV_per_magnetic_atom": 0.1}]}, "ground_state": {"method": "r²SCAN+rVV10", "program": "dft", "energy_above_hull_meV_per_atom": 44}, "notes_on_the_results": {"notes": ["By their coarse meshes of k-points, the list's energies can be several meV off.", "The crystal's relaxation moved far from the starting structure.", "The magnetic order is undecided, since the lowest states are too close to rank with confidence. One of them has a net moment of 1.0 μB per formula unit, and the values are for another. Spins are parallel out to 7.57 Å, and opposed in all of the Co–Co pairs at 8.76 Å and in all at 8.95 Å. The spins form alternating (010) layers, 7.2 Å apart. The spins lie 7.6 Å or more apart and hardly couple, so they would be paramagnetic at all but the lowest temperatures.", "This is the lowest state found from 17 collinear starts. The list's distances and energies, per Co, are from rougher runs with fewer k-points, on the structure relaxed from parallel spins. With the full k-points, and relaxed only where that promised a gain, this state lies 0.4 meV per Co below the state whose large Co spins are parallel. Relaxing this order promised next to no gain, so its structure is the one to which the parallel start relaxed. The gap depends on the order: in r²SCAN+rVV10 and on the same k-points, another state, with a net moment of 1.0 μB per formula unit, has a gap that is 0.08 eV narrower. The list leaves out further states, from +0.3 up."]}}